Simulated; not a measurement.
{"formula": "KCm2F8", "space_group": "C2/m", "property": "plasma frequency and Fermi velocity", "method": {"name": "r²SCAN", "program": "The DFT code and BoltzTraP2 26.3.1", "known_error": "In our tests on 28 metals, its plasma frequencies missed the measured ones by 13% in the median and were mostly too high, most of all in the magnets Fe and FeSn, at 1.7 and 2.6 times the measured."}, "notes": ["BoltzTraP2 interpolated the bands from 1008 irreducible k-points. The sums over the Fermi surface are at 300 K, without spin–orbit coupling. The plasma frequency is Drude's, unscreened. All electrons are taken to have one mean free path λ, which isn't calculated. Correlations that make electrons heavier are left out.", "In reality an actinide's 5f bands are much changed by spin–orbit coupling and by correlation, which are left out, so these figures are only a rough guide wherever those bands reach the Fermi level.", "These are the figures of the magnetic order that is given, and can change much with that order.", "The remaining notes are on the crystal's structure and ground state.", "Nearly all the compounds of Cm from which the hull is built are copies of like elements' compounds, so a missing competing phase is likelier than usual.", "A partly filled 5f shell has several states in r²SCAN, and a calculation can end in one that is up to 0.1 eV per atom above the lowest, with another gap and another ranking of the magnetic orders.", "The ground state's moments on curium are the spins alone, without the orbital moments that spin–orbit coupling brings. The real moments on curium, and their order, may be quite different, or they may vanish.", "r²SCAN can choose the wrong magnetic order in a metal."], "caution": "The crystal's structure or ground state is in some doubt; see the notes after the results.", "values": {"plasma_frequency_eV": 0.6, "rms_fermi_velocity_1e5_m_per_s": 0.53, "resistivity_times_mean_free_path_1e-16_ohm_m2": 84.0, "lowest_plasma_frequency_eV": 0.31, "highest_plasma_frequency_eV": 0.94, "resistivity_times_mean_free_path_along_best_axis_1e-16_ohm_m2": 39.4, "resistivity_times_mean_free_path_along_worst_axis_1e-16_ohm_m2": 196, "spin_polarisation_of_current_percent": 100}, "structure": {"cell": {"a": 7.077, "b": 10.727, "c": 4.377, "beta": 99.32}, "sites": [["K", "2a", 0, 0, 0], ["Cm", "4h", 0, 0.3231, 0.5], ["F", "4g", 0, 0.2627, 0], ["F", "4i", 0.3915, 0, 0.2311], ["F", "8j", 0.1907, 0.1444, 0.5719]], "relaxed_in": "r²SCAN", "starting_structure": "a guess, made by putting other elements into another crystal's structure, with its cell estimated from like compounds, by learned potentials and a fit to DFT's volumes"}, "ground_state": {"method": "r²SCAN", "program": "dft", "energy_above_hull_meV_per_atom": 0, "magnetic_order": "ferromagnetic", "kind_of_order_is_decided_in_this_method": false}, "notes_on_the_results": {"notes": ["The plasma frequency is 0.94 eV at 4° from a, 0.32 at 4° from the normal to the ab plane and 0.31 along b, with a root mean square of 0.60.", "The resistivity times λ is 39.4 × 10⁻¹⁶ Ω m² at 4° from a, 191 at 4° from the normal to the ab plane and 196 along b, with a harmonic mean of 84.0.", "The mean plasma frequency is 0.60 eV for the majority spin and 0.00 eV for the minority spin, which add in squares. In these sums the two spins have 0.72 and 0.00 states per eV and atom. With one relaxation time, the current's spin polarisation is 100%, in favour of the majority spin.", "The remaining notes are on the crystal's structure and ground state.", "The magnetic order is undecided, since the lowest states are too close to rank with confidence.", "The ground state's Fermi level lies about 0.2 eV below a gap of about 3.8 eV, with 1 hole between them for every 11 atoms. r²SCAN puts the filled 5f levels of curium too high and the empty ones too low, which can close a gap, and then makes its magnetic order unreliable. Such salts are usually insulators, so the real crystal may well have a gap."]}, "run_times": {"this_property": ["r²SCAN single point with band energies, 6 runs (11 atoms, 576 k-points, spin-polarised): from 35 s (bands at 320 k-points) to 2.2 min (bands at 366 k-points) on 16 vCPUs, summing to 9.1 min.", "BoltzTraP2, band interpolation and Boltzmann transport, 3 runs (11 atoms, 4 bands): from 4 s (366 irreducible k-points) to 7 s (1,008 irreducible k-points) on 4 vCPUs (Intel Xeon), summing to 16 s.", "Together these used 2.4 vCPU-hours."]}}